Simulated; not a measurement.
{"formula": "La3Mg2Au3Sn", "space_group": "Amm2", "property": "plasma frequency and Fermi velocity", "method": {"name": "r²SCAN", "program": "The DFT code and BoltzTraP2 26.3.1", "known_error": "In our tests on 28 metals, its plasma frequencies missed the measured ones by 13% in the median and were mostly too high, most of all in the magnets Fe and FeSn, at 1.7 and 2.6 times the measured."}, "notes": ["BoltzTraP2 interpolated the bands from 412 irreducible k-points. The sums over the Fermi surface are at 300 K, without spin–orbit coupling. The plasma frequency is Drude's, unscreened. All electrons are taken to have one mean free path λ, which isn't calculated. Correlations that make electrons heavier are left out."], "structure": {"cell": {"a": 4.36, "b": 13.253, "c": 7.892}, "sites": [["La", "2a", 0, 0, 0], ["La", "4d", 0, 0.2023, 0.3694], ["Mg", "4e", 0.5, 0.119, 0.6966], ["Au", "2a", 0, 0, 0.6049], ["Au", "4e", 0.5, 0.1722, 0.0642], ["Sn", "2b", 0.5, 0, 0.3395]], "relaxed_in": "r²SCAN", "starting_structure": "a guess, made by putting other elements into another crystal's structure, and relaxing or resizing it with learned potentials"}, "values": {"plasma_frequency_eV": 2.61, "rms_fermi_velocity_1e5_m_per_s": 3.54, "resistivity_times_mean_free_path_1e-16_ohm_m2": 27.1, "lowest_plasma_frequency_eV": 1.87, "highest_plasma_frequency_eV": 3.5, "resistivity_times_mean_free_path_along_best_axis_1e-16_ohm_m2": 15.8, "resistivity_times_mean_free_path_along_worst_axis_1e-16_ohm_m2": 51.5}, "ground_state": {"method": "r²SCAN", "program": "dft", "energy_above_hull_meV_per_atom": 0, "magnetic_order": "none"}, "notes_on_the_results": {"notes": ["The plasma frequency is 3.50 eV along a, 2.16 along c and 1.87 along b, with a root mean square of 2.61. On their own k-mesh, these sums have 0.53 states per eV and atom at the Fermi level.", "The resistivity times λ is 15.8 × 10⁻¹⁶ Ω m² along a, 35.6 along c and 51.5 along b, with a harmonic mean of 27.1."]}, "run_times": {"this_property": ["r²SCAN single point with band energies (9 atoms, 180 k-points, bands at 65 k-points): 37 s on 4 vCPUs (AMD EPYC).", "r²SCAN single point with band energies, 4 runs (9 atoms, 180 k-points): from 15 s (bands at 168 k-points) to 39 s (bands at 320 k-points) on 16 vCPUs (AMD EPYC), summing to 2.0 min.", "BoltzTraP2, band interpolation and Boltzmann transport, 3 runs (9 atoms, 6 bands): from 2 s (168 irreducible k-points) to 3 s (412 irreducible k-points) on 4 vCPUs (Intel Xeon), summing to 8 s.", "Together these used 35 vCPU-minutes."]}}